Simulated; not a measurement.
{"formula": "Fr3TiTe3", "space_group": "C2/m", "property": "altermagnetism and spin splitting", "method": {"name": "r²SCAN+rVV10", "program": "dft", "known_error": "Its classing of a given order agreed with a second analysis for all 137 antiferromagnets in our tests, so it is as sure as the calculated order and structure."}, "notes": ["The values leave out spin–orbit coupling.", "The remaining notes are on the crystal's structure and ground state.", "Nearly all the compounds of Fr from which the hull is built are copies of like elements' compounds, so a missing competing phase is likelier than usual.", "Without a U, the gap in r²SCAN+rVV10 of a compound with moments on an open d shell can be several times too narrow.", "r²SCAN+rVV10 can choose the wrong magnetic order, or give one to a crystal that really has none."], "structure": {"cell": {"a": 9.83, "b": 14.213, "c": 9.767, "beta": 107.99}, "sites": [["Fr", "4g", 0, 0.1596, 0], ["Fr", "4h", 0, 0.3018, 0.5], ["Fr", "4i", 0.3875, 0, 0.134], ["Ti", "4i", 0.1337, 0, 0.6378], ["Te", "4i", 0.1424, 0, 0.3651], ["Te", "8j", 0.2307, 0.3499, 0.2234]], "relaxed_in": "r²SCAN+rVV10", "starting_structure": "a guess, made by putting other elements into another crystal's structure, with its cell estimated from like compounds, by learned potentials and a fit to DFT's volumes"}, "values": {"is_altermagnet": false, "largest_spin_moment_within_a_sphere_μB": 0.47}, "ground_state": {"method": "r²SCAN+rVV10", "program": "dft", "energy_above_hull_meV_per_atom": 0, "magnetic_order": "antiferromagnetic"}, "notes_on_the_results": {"notes": ["In the calculated order, spins are opposed in all of the Ti–Ti pairs at 3.13 Å. The real crystal's pattern can be another.", "It isn't an altermagnet, since an inversion takes one spin's atoms to the other's, which makes the two spins' bands the same at every k-point. None of the orders that were searched is one."]}}